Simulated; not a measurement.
{"material": "amorphous As₃₅Ge₁₀Se₃₅.₈Te₁₉.₂", "family": "chalcogenide glasses", "design": {"Ge": 10, "As": 35, "Sb": 0, "Si": 0, "Ga": 0, "chalcogens": {"Se": 65, "Te": 35}}, "nominal_atomic_percent": {"As": 35, "Ge": 10, "Se": 35.75, "Te": 19.25}, "method": "One small cell of this glass, which a learned potential quenched from the melt. r²SCAN-D3 in the DFT code relaxed the atoms without spin, in a cell whose volume the potential had set, and HSE06 was run on the result. A gap lies between a cell's highest filled and lowest empty levels at Γ. The gap without tail states leaves about four orbitals per hundred atoms out of each band. The formation energy is from the elements' crystals, with no correction. The quench is many orders of magnitude faster than any real melt's, and the glass has no hydrogen or pores, so a deposited film may be denser or lighter. This composition may crystallise or unmix when it is really melted. In tests r²SCAN-D3 lowered the potential's resting cells by 20 to 75 meV/atom, so the potential's structures are approximate.", "check_against_measurements": "None of these values has been checked against measurements.", "atoms_in_the_cell": {"As": 28, "Ge": 8, "Se": 28, "Te": 15}, "shows_crystalline_order": false, "formation_energy_ev_per_atom": -0.008, "r2scan_gap_ev": 0.893, "r2scan_gap_without_tail_states_ev": 1.481, "hse06_gap_ev": 1.241, "hse06_gap_without_tail_states_ev": 1.929, "relaxation": {"converged": true, "steps": 17, "energy_change_ev": -2.466, "largest_force_left_ev_per_angstrom": 0.032}, "structure_from_the_learned_potential": {"cubic_cell_side_angstrom": 13.554, "positions_angstrom": {"As": [[4.034, 10.91, 6.009], [2.799, 12.3, 12.783], [2.452, 4.844, 2.342], [12.53, 0.633, 2.653], [8.684, 0.392, 11.957], [10.202, 3.886, 7.116], [3.983, 1.828, 10.046], [3.38, 12.829, 4.528], [11.637, 0.994, 6.297], [6.392, 12.725, 11.527], [6.654, 13.376, 5.483], [9.754, 5.707, 8.824], [1.722, 0.801, 10.126], [7.611, 3.529, 12.211], [5.959, 7.935, 5.846], [9.449, 7.15, 5.626], [7.887, 11.206, 5.008], [5.739, 8.69, 9.76], [5.768, 10.002, 4.469], [0.177, 4.621, 3.417], [12.831, 10.399, 10.029], [10.926, 11.871, 9.336], [7.895, 3.175, 6.393], [11.704, 12.035, 6.89], [9.312, 10.541, 12.386], [2.53, 12.02, 10.316], [11.184, 4.51, 10.541], [4.926, 13.484, 13.37]], "Ge": [[3.899, 7.295, 0.078], [12.535, 13.055, 12.445], [4.441, 4.031, 7.43], [0.994, 12.916, 5.196], [11.56, 8.295, 10.229], [2.567, 9.499, 2.947], [4.309, 3.078, 4.5], [12.9, 7.69, 3.178]], "Se": [[6.142, 6.418, 10.585], [11.765, 0.333, 10.32], [0.582, 9.078, 1.693], [0.496, 11.863, 7.282], [10.518, 5.048, 5.039], [3.735, 5.191, 5.491], [7.976, 1.736, 0.262], [2.329, 9.345, 5.306], [12.3, 5.799, 1.875], [8.12, 0.85, 7.121], [3.204, 9.087, 12.21], [3.301, 11.719, 2.407], [4.289, 1.804, 6.516], [12.9, 10.696, 12.406], [11.138, 13.484, 0.769], [6.884, 10.582, 12.442], [8.248, 2.113, 10.346], [0.336, 1.599, 5.692], [6.7, 4.426, 8.088], [13.144, 12.004, 3.517], [7.004, 0.852, 3.305], [4.22, 7.876, 2.378], [7.484, 6.965, 4.221], [9.362, 8.496, 11.105], [11.436, 7.263, 8.077], [10.617, 0.898, 4.105], [0.607, 6.571, 4.818], [3.834, 8.208, 8.394]], "Te": [[6.393, 6.788, 13.091], [2.726, 2.234, 2.627], [1.223, 0.937, 12.786], [2.233, 5.295, 13.34], [6.564, 3.405, 3.241], [7.5, 8.891, 7.753], [4.486, 2.383, 12.56], [9.48, 9.518, 1.303], [2.096, 7.803, 10.281], [10.925, 8.977, 4.317], [4.927, 12.172, 9.267], [12.782, 6.383, 11.523], [9.857, 4.872, 12.739], [2.933, 4.199, 9.504], [8.209, 11.716, 2.437]]}}, "structure_relaxed_by_dft": {"cubic_cell_side_angstrom": 13.554, "positions_angstrom": {"As": [[4.278, 10.881, 5.823], [3.019, 11.915, 12.6], [2.525, 4.65, 2.136], [12.757, 1.169, 2.472], [8.666, 0.459, 11.793], [10.372, 3.95, 7.915], [3.886, 1.769, 9.526], [3.473, 12.637, 4.285], [11.874, 1.24, 6.2], [6.33, 12.776, 11.672], [6.949, 13.125, 5.716], [9.715, 5.89, 9.437], [1.736, 0.582, 9.762], [7.44, 3.512, 12.721], [5.987, 7.853, 5.741], [9.474, 6.998, 5.99], [8.171, 10.974, 5.099], [5.468, 8.24, 9.836], [6.043, 9.917, 4.321], [0.455, 4.433, 3.555], [12.718, 10.801, 9.892], [10.796, 12.187, 9.039], [8.31, 3.214, 6.644], [11.534, 12.268, 6.598], [9.05, 10.786, 12.811], [2.787, 11.87, 10.192], [11.176, 5.033, 11.355], [4.606, 0.014, 13.207]], "Ge": [[3.469, 7.213, 13.456], [12.499, 0.15, 12.141], [4.522, 3.862, 7.001], [1.056, 12.787, 4.915], [11.301, 8.818, 10.38], [2.435, 9.347, 2.964], [4.527, 2.792, 4.08], [12.868, 7.414, 3.531]], "Se": [[5.857, 5.988, 10.727], [11.585, 0.721, 9.956], [0.247, 9.08, 2.083], [0.195, 11.375, 6.634], [10.901, 5.044, 5.837], [4.024, 4.98, 4.94], [7.92, 1.403, 0.323], [2.659, 9.173, 5.333], [12.219, 5.472, 2.316], [8.529, 0.782, 7.16], [2.557, 8.954, 12.056], [3.286, 11.461, 2.246], [4.45, 1.61, 6.169], [12.574, 11.316, 12.238], [11.234, 0.666, 0.59], [6.633, 10.768, 12.931], [8.276, 2.544, 10.665], [0.655, 1.408, 5.812], [6.633, 4.265, 8.029], [13.299, 12.443, 2.951], [7.157, 0.308, 3.416], [3.932, 7.695, 2.207], [7.634, 6.604, 4.471], [9.024, 9.178, 10.986], [11.328, 7.402, 8.465], [10.863, 1.484, 3.986], [0.909, 6.396, 4.933], [3.577, 7.92, 8.435]], "Te": [[6.016, 6.834, 13.109], [2.925, 2.033, 2.181], [1.085, 1.544, 12.121], [1.794, 5.206, 13.277], [6.996, 2.874, 3.352], [7.264, 8.666, 7.9], [4.392, 2.387, 12.015], [9.539, 9.306, 1.412], [1.603, 7.461, 10.199], [10.99, 8.736, 4.667], [5.261, 12.133, 9.351], [12.434, 7.244, 12.142], [9.394, 5.285, 13.242], [2.827, 4.118, 8.909], [9.383, 11.67, 2.805]]}}, "run_times": ["a learned potential's quench at 0.5 K/ps in LAMMPS, 4 melts to a run, 4 runs (400 atoms): 6,043 to 6,833 s each on 4 vCPUs (AMD EPYC).", "a learned potential's quench of 6 small cells in LAMMPS (79 atoms): 244 s on 4 vCPUs (AMD EPYC).", "r²SCAN-D3 relaxation, 6 runs (79 to 81 atoms): 214 to 385 s each on 16 vCPUs (AMD EPYC).", "r²SCAN-D3 single point, 6 runs (79 to 81 atoms): 9 to 22 s each on 16 vCPUs (AMD EPYC, Intel Xeon).", "HSE06 single point, 6 runs (79 to 81 atoms): 31 to 96 s each on 16 vCPUs (AMD EPYC, Intel Xeon)."]}